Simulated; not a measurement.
{"formula": "ScSiSe3", "space_group": "R-3", "property": "Bader charges", "method": {"name": "r²SCAN+rVV10, with Bader's analysis of the density", "program": "our DFT code", "known_error": "In our tests on over 100 crystals, our DFT code's and VASP's mean charges of an element differed by 0.01 e in the median, and by about 0.3 e at most, in perchlorates, where our DFT code's match a calculation with all the electrons."}, "notes": ["A Bader charge is not an oxidation state: in a salt it's usually smaller, and in an alloy it also counts how the atoms share the space.", "Our own script averages the atoms' charges, and gives any maximum of the density on a bond between two like atoms of a non-metal or metalloid to those atoms.", "The remaining notes are on the crystal's structure and ground state.", "The gap in r²SCAN+rVV10 is typically 20 to 30% too narrow, by our tests."], "structure": {"cell": {"a": 6.492, "c": 19.975}, "sites": [["Sc", "6c", 0, 0, 0.1664], ["Si", "6c", 0, 0, 0.4437], ["Se", "18f", -0.0004, 0.34, 0.5857]], "relaxed_in": "r²SCAN+rVV10", "starting_structure": "a guess, made by putting other elements into another crystal's structure, and relaxing or resizing it with learned potentials"}, "values": {"mean_charges_e": {"Sc": 1.8, "Si": 1.65, "Se": -1.15}, "mean_basin_volumes_Å3": {"Sc": 11.0, "Si": 10.4, "Se": 33.4}}, "ground_state": {"method": "r²SCAN+rVV10", "program": "our DFT code", "energy_above_hull_meV_per_atom": 0, "magnetic_order": "none"}, "run_times": {"this_property": ["Our DFT code, r²SCAN+rVV10 single point with Bader charges (10 atoms, 196 k-points): 34 s on 4 vCPUs (Intel Xeon)."]}}